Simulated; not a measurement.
{"material": "F-43m TbNiSb(110) on I4₁/amd HfSiO₄(101)", "family": "junctions of semiconductors and insulators", "design": {"substrate": "HfSiO4", "film": "TbNiSb", "fit": 1}, "method": "One abrupt interface between two stoichiometric slabs in vacuum, at 0 K, with the film strained to the substrate. Indices are on the axes of each space group's standard setting. Each crystal was relaxed beforehand in r²SCAN+rVV10 in VASP. The learned potential PET-MAD ranked its faces and endings, and with D3 chose the arrangement, and but for magnetic metals and some other magnets set the film's thinning and inner displacements and each slab's far face, which DFT holds as they are. r²SCAN+rVV10 in our DFT code (PAW, 480 eV, dipole correction) relaxed up to 6 Å on each side of the interface, and the same atoms of each slab alone, for up to three pairs of endings. The values are those of the pair with the highest work of separation less the cost of its two cuts, which is the potential's less what the bare slabs gain in DFT. Band edges are those of the unstrained bulk crystals in HSE06, plus any spin–orbit shift from r²SCAN in VASP, lined up by the atoms' potentials in each slab's middle, and followed to the interface along any field there.", "check_against_measurements": {"summary": "The valence offsets were compared with published measurements on 103 pairs, whatever face was measured, and the conduction offsets on 40, many of them derived from measured gaps. They were 0.91 and 0.93 eV off (root mean square). Half of the valence offsets were within 0.38 eV, but 19 missed by over 1 eV, and the worst by 3.9 eV. Sorted afterwards, those with a face that is said to be made neutral by a partly filled plane, or with a warning of a field, did no better than predicting no change, and those with a gap of over 6 eV were about 1.2 eV off. The work and the dipole are unchecked. About a fifth of the library was added after this comparison: most of its magnets, ordered alloys and semimetals, every crystal of over 24 atoms, and those with Pr, Nd or a noble gas.", "properties": {"valence offset": {"bar": "missed, with a mean error in a change of 0.92 eV, against a bar of 0.35 and 1.76 for predicting no change", "least_change_taken_as_resolved": "0.95 eV"}, "conduction offset": {"bar": "missed, with a mean error in a change of 0.70 eV, against a bar of 0.35 and 1.42 for predicting no change", "least_change_taken_as_resolved": "0.95 eV"}}}, "known_limit": "Where our DFT code holds a lanthanide's 4f shell in the core, it uses pslibrary's PAW files with an added f projector. That projector was set by agreement with VASP, so a repeat in VASP isn't wholly independent.", "warnings": ["The 4f electrons of Tb are held in the core, as for a trivalent atom, by pslibrary's PAW files with an added f projector that was set by agreement with VASP.", "Nothing tests how far the two crystals would react in time, or whether this interface could be grown. Other faces, endings or oxygen contents can give very different values."], "caution": "Some of these results are doubtful; see the notes after them.", "substrate": {"formula": "HfSiO4", "space_group": "I4_1/amd", "lattice_lengths_A": [6.557, 6.557, 5.963], "face": "(101)", "cells_in_the_ending": 1, "outer_planes_before_relaxing": "Hf, O₃ at 0.4 Å, SiO at 1.1 Å, SiO at 2.2 Å", "on_the_relaxed_bare_face": "each element's outermost atom lies at a depth of 0.0 Å for O, 0.2 Å for Hf and 0.8 Å for Si", "hse06_gap_eV": 7.29, "r2scan_rvv10_gap_without_spin_orbit_coupling_eV": 6.06, "spin_orbit_coupling_included": true, "bare_ionisation_energy_eV": 7.26, "bare_electron_affinity_eV": -0.03}, "film": {"formula": "TbNiSb", "space_group": "F-43m", "lattice_lengths_A": [6.316, 6.316, 6.316], "face": "(110)", "cells_in_the_ending": 1, "outer_planes_before_relaxing": "TbNiSb, TbNiSb at 2.2 Å", "on_the_relaxed_bare_face": "each element's outermost atom lies at a depth of 0.0 Å for Sb, 0.1 Å for Tb and 0.3 Å for Ni", "note": "The lattice lengths are the unstrained crystal's, and the bare levels the strained film's.", "hse06_gap_eV": 0.45, "r2scan_rvv10_gap_without_spin_orbit_coupling_eV": 0.43, "spin_orbit_coupling_included": true, "bare_ionisation_energy_eV": 3.86, "bare_electron_affinity_eV": 3.41}, "fit": "2 cells of TbNiSb(110) on 2 of HfSiO₄(101), with [001] along [010], in 58.1 Å² and 180 atoms; the film is strained by +3.8% and −0.8% in the plane and −0.5% along its normal", "values": {"valence_offset_eV": 4.47, "conduction_offset_eV": -2.37, "work_of_separation_J_per_m2": 1.57, "shortest_distance_across_A": 2.36, "interface_dipole_eV": 1.07, "alignment": "straddling (type I), with the lower conduction edge in TbNiSb and the higher valence edge in TbNiSb"}, "standard_errors": {}, "definitions": {"valence_offset_eV": "The film's valence edge less the substrate's.", "conduction_offset_eV": "The film's conduction edge less the substrate's.", "work_of_separation_J_per_m2": "The energy to part the interface into two relaxed slabs, with the film still strained.", "shortest_distance_across_A": "The shortest distance between an atom of the substrate and one of the film.", "interface_dipole_eV": "How far joining raises the film's levels against the substrate's, from where a common vacuum level puts them."}, "search": ["the learned potential PET-MAD, with D3's dispersion, relaxed 32 placings, and has a work of separation of 1.68 J/m² for this one", "HfSiO₄ ends, before relaxing and in one cell of its face, in Hf, O₃ at 0.4 Å, SiO at 1.1 Å, SiO at 2.2 Å", "TbNiSb ends, before relaxing and in one cell of its face, in TbNiSb, TbNiSb at 2.2 Å", "the potential has no spin, and was given Y in place of Tb"], "other_endings": [], "bonding": "shortest distance across 2.36 Å (Tb–O, the film's atom first); contacts within 1.17 times their covalent radii and 0.7 Å of both atoms' shortest: Tb–O 10.3 per nm² at 2.36–2.81 Å, Ni–Hf 3.4 per nm² at 2.41–3.02 Å, Sb–Hf 1.7 per nm² at 2.97 Å", "structure": {"cell_A": [[-3.9, 5.271, 0.0], [-7.125, -5.271, 0.0], [0.0, 0.0, 56.0]], "symbols": "Hf O O O O Si Si O O O O Hf Hf O O O O Si Si O O O O Hf Hf O O O O Si Si O O O O Hf Hf O O O O Si Si O O O O Hf Hf O O O O Si Si O O O O Hf Hf O O O O Si Si O O O O Hf Hf O O O O Si Si O O O O Hf Hf O O O O Si Si O O O O Hf Hf O O O O Si Si O O O O Hf Hf O O O O Si Si O O O O Hf Tb Ni Sb Tb Ni Sb Tb Ni Sb Tb Ni Sb Tb Ni Sb Tb Ni Sb Tb Ni Sb Tb Ni Sb Tb Ni Sb Tb Ni Sb Tb Ni Sb Tb Ni Sb Tb Ni Sb Tb Ni Sb Tb Ni Sb Tb Ni Sb Tb Ni Sb Tb Ni Sb Tb Ni Sb Tb Ni Sb", "substrate_atoms": 120, "positions_from_the_learned_potential_A": [[-8.14, -1.94, 6.81], [-9.51, -0.5, 6.64], [-7.16, -3.67, 6.64], [-2.64, 2.13, 7.1], [-6.58, -0.79, 7.46], [-5.23, 0.2, 7.38], [-2.56, 2.19, 8.68], [-8.35, -2.1, 8.83], [-5.11, 0.3, 9.06], [-3.82, 2.77, 9.49], [-2.38, 0.81, 9.49], [-6.82, -0.97, 9.78], [-4.12, 1.03, 10.85], [-7.16, -2.73, 11.2], [-8.61, -0.78, 11.2], [-5.86, -0.26, 11.47], [-2.65, 2.11, 11.96], [-8.47, -2.19, 11.98], [-5.72, -0.15, 13.08], [-4.41, 0.81, 13.1], [-8.34, -2.09, 13.59], [-1.51, 0.39, 13.88], [-3.97, 3.71, 13.88], [-2.96, 1.89, 14.18], [-7.33, -1.35, 15.28], [-3.27, 0.15, 15.59], [-4.71, 2.1, 15.59], [-1.96, 2.63, 15.88], [-5.88, -0.27, 16.37], [-4.58, 0.69, 16.39], [-8.94, -2.54, 17.49], [-7.64, -1.57, 17.51], [-4.44, 0.8, 18.0], [-3.12, 3.28, 18.29], [-1.68, 1.33, 18.29], [-6.19, -0.5, 18.59], [-3.43, 1.54, 19.7], [-6.5, -2.24, 20.0], [-7.94, -0.29, 20.0], [-5.18, 0.24, 20.29], [-1.98, 2.61, 20.78], [-7.8, -1.69, 20.8], [-5.04, 0.35, 21.9], [-3.74, 1.31, 21.92], [-7.68, -1.61, 22.43], [-0.83, 0.89, 22.71], [-3.29, 4.21, 22.71], [-2.29, 2.37, 23.0], [-6.71, -0.81, 24.05], [-2.58, 0.59, 24.43], [-3.95, 2.58, 24.42], [-8.45, -1.96, 24.88], [-5.23, 0.25, 25.1], [-3.87, 1.16, 25.2], [-8.45, -1.85, 26.51], [-7.19, -0.83, 26.81], [-3.75, 1.23, 26.81], [-9.74, -1.31, 27.4], [-8.19, -3.28, 27.17], [-5.22, -0.27, 27.22], [-6.52, 3.33, 6.81], [-3.99, -0.5, 6.64], [-5.54, 1.6, 6.64], [-8.15, 2.13, 7.1], [-1.06, -0.79, 7.46], [-10.75, 0.2, 7.38], [-4.17, -3.08, 8.68], [-2.84, -2.1, 8.83], [-6.72, -4.97, 9.06], [-5.44, -2.5, 9.49], [-7.89, 0.81, 9.49], [-1.31, -0.97, 9.78], [-5.74, -4.24, 10.85], [-5.55, 2.54, 11.2], [-3.1, -0.78, 11.2], [-0.35, -0.26, 11.47], [-8.17, 2.11, 11.96], [-2.96, -2.19, 11.98], [-4.11, 5.12, 13.08], [-6.03, -4.46, 13.1], [-2.82, -2.09, 13.59], [-7.02, 0.39, 13.88], [-5.58, -1.56, 13.88], [-4.58, -3.38, 14.18], [-1.82, -1.35, 15.28], [-8.78, 0.15, 15.59], [-6.33, -3.17, 15.59], [-3.57, -2.64, 15.88], [-4.27, 5.0, 16.37], [-6.19, -4.58, 16.39], [-3.43, -2.54, 17.49], [-2.13, -1.57, 17.51], [-6.05, -4.47, 18.0], [-4.74, -1.99, 18.29], [-7.19, 1.33, 18.29], [-0.68, -0.5, 18.59], [-5.04, -3.73, 19.7], [-4.88, 3.03, 20.0], [-2.43, -0.29, 20.0], [-6.8, -5.03, 20.29], [-7.49, 2.61, 20.78], [-2.29, -1.69, 20.8], [-6.66, -4.92, 21.9], [-5.35, -3.96, 21.92], [-2.16, -1.59, 22.42], [-6.37, 0.87, 22.67], [-4.92, -1.06, 22.71], [-3.9, -2.88, 22.99], [-5.03, 4.37, 24.08], [-8.14, 0.69, 24.43], [-5.68, -2.59, 24.52], [-6.61, 2.91, 24.7], [-6.88, -4.96, 25.15], [-5.53, -4.03, 25.24], [-6.53, 3.01, 26.34], [-5.27, 4.08, 26.35], [-9.3, 1.2, 26.86], [-4.03, -1.7, 26.79], [-6.27, 1.74, 27.34], [-0.18, 0.22, 27.26], [-3.87, -1.55, 49.3], [-4.97, 3.66, 49.08], [-5.85, 1.13, 49.36], [-4.01, 2.37, 47.07], [-4.8, -0.28, 47.08], [-2.08, -0.25, 47.08], [-3.84, -1.58, 44.85], [-4.99, 3.69, 44.85], [-5.79, 1.06, 44.85], [-4.01, 2.38, 42.62], [-4.82, -0.26, 42.62], [-2.06, -0.26, 42.62], [-3.84, -1.58, 40.4], [-4.99, 3.69, 40.4], [-5.79, 1.06, 40.4], [-4.01, 2.38, 38.18], [-4.82, -0.26, 38.18], [-2.06, -0.26, 38.18], [-3.84, -1.58, 35.96], [-4.99, 3.69, 35.96], [-5.79, 1.06, 35.96], [-3.99, 2.38, 33.69], [-4.85, -0.23, 33.8], [-2.05, -0.25, 33.81], [-3.79, -1.62, 31.71], [-4.89, 3.57, 31.4], [-5.83, 1.14, 31.44], [-3.96, 2.35, 28.82], [-4.84, -0.2, 29.6], [-2.15, -0.34, 29.48], [-7.43, -4.19, 49.3], [-8.53, 1.03, 49.08], [-9.41, -1.51, 49.36], [-7.57, -0.27, 47.07], [-8.37, -2.92, 47.08], [-5.64, -2.88, 47.08], [-7.41, -4.21, 44.85], [-8.55, 1.06, 44.85], [-9.36, -1.58, 44.85], [-7.57, -0.26, 42.62], [-8.38, -2.9, 42.62], [-5.62, -2.9, 42.62], [-7.41, -4.21, 40.4], [-8.55, 1.06, 40.4], [-9.36, -1.58, 40.4], [-7.57, -0.26, 38.18], [-8.38, -2.9, 38.18], [-5.62, -2.9, 38.18], [-7.41, -4.21, 35.96], [-8.55, 1.06, 35.96], [-9.36, -1.58, 35.96], [-7.59, -0.27, 33.66], [-8.38, -2.89, 33.75], [-5.63, -2.92, 33.8], [-7.38, -4.3, 31.6], [-8.52, 1.05, 31.4], [-9.34, -1.59, 31.28], [-7.91, 0.65, 28.61], [-8.27, -3.26, 29.34], [-5.9, -2.49, 29.72]], "relaxed_positions_A": [[-8.14, -1.94, 6.81], [-9.51, -0.5, 6.64], [-7.16, -3.67, 6.64], [-2.64, 2.13, 7.1], [-6.58, -0.79, 7.46], [-5.23, 0.2, 7.38], [-2.56, 2.19, 8.68], [-8.35, -2.1, 8.83], [-5.11, 0.3, 9.06], [-3.82, 2.77, 9.49], [-2.38, 0.81, 9.49], [-6.82, -0.97, 9.78], [-4.12, 1.03, 10.85], [-7.16, -2.73, 11.2], [-8.61, -0.78, 11.2], [-5.86, -0.26, 11.47], [-2.65, 2.11, 11.96], [-8.47, -2.19, 11.98], [-5.72, -0.15, 13.08], [-4.41, 0.81, 13.1], [-8.34, -2.09, 13.59], [-1.51, 0.39, 13.88], [-3.97, 3.71, 13.88], [-2.96, 1.89, 14.18], [-7.33, -1.35, 15.28], [-3.27, 0.15, 15.59], [-4.71, 2.1, 15.59], [-1.96, 2.63, 15.88], [-5.88, -0.27, 16.37], [-4.58, 0.69, 16.39], [-8.94, -2.54, 17.49], [-7.64, -1.57, 17.51], [-4.44, 0.8, 18.0], [-3.12, 3.28, 18.29], [-1.68, 1.33, 18.29], [-6.19, -0.5, 18.59], [-3.43, 1.54, 19.7], [-6.5, -2.24, 20.0], [-7.94, -0.29, 20.0], [-5.18, 0.24, 20.29], [-1.98, 2.61, 20.78], [-7.8, -1.69, 20.8], [-5.04, 0.35, 21.9], [-3.74, 1.31, 21.92], [-7.67, -1.6, 22.42], [-0.84, 0.9, 22.69], [-3.29, 4.2, 22.68], [-2.27, 2.38, 23.03], [-6.7, -0.81, 24.08], [-2.57, 0.61, 24.43], [-3.96, 2.59, 24.39], [-8.48, -1.96, 24.82], [-5.21, 0.27, 25.06], [-3.87, 1.19, 25.2], [-8.43, -1.89, 26.47], [-7.14, -0.89, 26.67], [-3.78, 1.31, 26.81], [-9.67, -1.32, 27.41], [-8.17, -3.36, 27.03], [-5.24, -0.17, 27.22], [-6.52, 3.33, 6.81], [-3.99, -0.5, 6.64], [-5.54, 1.6, 6.64], [-8.15, 2.13, 7.1], [-1.06, -0.79, 7.46], [-10.75, 0.2, 7.38], [-4.17, -3.08, 8.68], [-2.84, -2.1, 8.83], [-6.72, -4.97, 9.06], [-5.44, -2.5, 9.49], [-7.89, 0.81, 9.49], [-1.31, -0.97, 9.78], [-5.74, -4.24, 10.85], [-5.55, 2.54, 11.2], [-3.1, -0.78, 11.2], [-0.35, -0.26, 11.47], [-8.17, 2.11, 11.96], [-2.96, -2.19, 11.98], [-4.11, 5.12, 13.08], [-6.03, -4.46, 13.1], [-2.82, -2.09, 13.59], [-7.02, 0.39, 13.88], [-5.58, -1.56, 13.88], [-4.58, -3.38, 14.18], [-1.82, -1.35, 15.28], [-8.78, 0.15, 15.59], [-6.33, -3.17, 15.59], [-3.57, -2.64, 15.88], [-4.27, 5.0, 16.37], [-6.19, -4.58, 16.39], [-3.43, -2.54, 17.49], [-2.13, -1.57, 17.51], [-6.05, -4.47, 18.0], [-4.74, -1.99, 18.29], [-7.19, 1.33, 18.29], [-0.68, -0.5, 18.59], [-5.04, -3.73, 19.7], [-4.88, 3.03, 20.0], [-2.43, -0.29, 20.0], [-6.8, -5.03, 20.29], [-7.49, 2.61, 20.78], [-2.29, -1.69, 20.8], [-6.66, -4.92, 21.9], [-5.35, -3.96, 21.92], [-2.16, -1.59, 22.41], [-6.38, 0.87, 22.65], [-4.92, -1.07, 22.69], [-3.9, -2.87, 23.02], [-5.03, 4.37, 24.09], [-8.13, 0.7, 24.42], [-5.69, -2.61, 24.5], [-6.63, 2.94, 24.68], [-6.85, -4.99, 25.13], [-5.52, -4.04, 25.25], [-6.57, 3.02, 26.33], [-5.27, 4.06, 26.31], [-9.29, 1.17, 26.86], [-4.03, -1.58, 26.77], [-6.39, 1.71, 27.26], [-0.16, 0.18, 27.27], [-3.8, -1.58, 49.29], [-4.9, 3.64, 49.08], [-5.78, 1.1, 49.35], [-3.94, 2.34, 47.06], [-4.74, -0.31, 47.07], [-2.01, -0.27, 47.08], [-3.78, -1.6, 44.84], [-4.92, 3.67, 44.84], [-5.73, 1.03, 44.84], [-3.95, 2.35, 42.62], [-4.75, -0.29, 42.62], [-1.99, -0.29, 42.62], [-3.78, -1.6, 40.4], [-4.92, 3.67, 40.4], [-5.73, 1.03, 40.4], [-3.95, 2.35, 38.18], [-4.75, -0.29, 38.18], [-1.99, -0.29, 38.18], [-3.78, -1.6, 35.95], [-4.92, 3.67, 35.95], [-5.73, 1.03, 35.95], [-3.92, 2.35, 33.68], [-4.77, -0.27, 33.79], [-1.98, -0.28, 33.79], [-3.73, -1.65, 31.68], [-4.86, 3.58, 31.46], [-5.79, 1.11, 31.42], [-3.84, 2.33, 28.95], [-4.8, -0.24, 29.6], [-2.07, -0.35, 29.47], [-7.36, -4.21, 49.29], [-8.47, 1.0, 49.08], [-9.34, -1.54, 49.35], [-7.5, -0.3, 47.06], [-8.3, -2.94, 47.07], [-5.57, -2.91, 47.08], [-7.34, -4.24, 44.84], [-8.48, 1.03, 44.84], [-9.29, -1.61, 44.84], [-7.51, -0.29, 42.62], [-8.31, -2.92, 42.62], [-5.56, -2.92, 42.62], [-7.34, -4.24, 40.4], [-8.48, 1.03, 40.4], [-9.29, -1.61, 40.4], [-7.51, -0.29, 38.18], [-8.31, -2.92, 38.18], [-5.56, -2.92, 38.18], [-7.34, -4.24, 35.95], [-8.48, 1.03, 35.95], [-9.29, -1.61, 35.95], [-7.52, -0.29, 33.69], [-8.31, -2.92, 33.76], [-5.57, -2.93, 33.78], [-7.32, -4.3, 31.6], [-8.46, 1.03, 31.48], [-9.26, -1.59, 31.32], [-7.93, 0.49, 28.67], [-8.22, -3.21, 29.43], [-5.82, -2.52, 29.65]], "largest_force_eV_per_A": 0.068}, "notes_on_the_results": {"warnings": ["The joined cell has next to no gap in r²SCAN, so the offsets depend on how the states there are filled."]}, "run_times": ["structure search with the learned potential PET-MAD and D3 (180 atoms): 693 s on 16 vCPUs (AMD EPYC).", "r²SCAN+rVV10 potentials and edges of a bulk crystal in our DFT code, 2 runs (3 to 12 atoms): 6 to 7 s each on 16 vCPUs (AMD EPYC).", "HSE06 band edges of a bulk crystal in our DFT code (12 atoms): 29 s on 16 vCPUs (Intel Xeon).", "HSE06 band edges of a bulk crystal in our DFT code (3 atoms): 18 s on 16 vCPUs (AMD EPYC).", "r²SCAN+rVV10 relaxation of a slab in our DFT code, 3 runs (60 to 180 atoms): 236 to 2,557 s each on 16 vCPUs (AMD EPYC, Intel Xeon).", "r²SCAN+rVV10 single point of a slab in our DFT code, 3 runs (60 to 180 atoms): 62 to 494 s each on 16 vCPUs (AMD EPYC, Intel Xeon)."]}